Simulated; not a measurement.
{"formula": "Na2RhH2F8", "space_group": "C2/m", "property": "a calculation that gave no result", "of": {"calculation": "magnetocrystalline anisotropy", "settings": {"functional": "r2SCAN", "self-consistent": false}}, "method": {"name": "magnetocrystalline anisotropy, for the crystal as relaxed in r²SCAN", "program": "dft"}, "notes": ["The remaining notes are on the crystal's structure and ground state.", "r²SCAN can choose the wrong magnetic order, or give one to a crystal that really has none."], "caution": "The crystal's structure or ground state is in some doubt; see the notes after the results.", "structure": {"cell": {"a": 7.382, "b": 7.987, "c": 5.441, "beta": 114.49}, "sites": [["Na", "4g", 0, 0.2633, 0], ["Rh", "2c", 0, 0, 0.5], ["H", "4i", 0.351, 0, 0.2787], ["F", "4i", 0.1438, 0, 0.2669], ["F", "4i", 0.4645, 0, 0.2341], ["F", "8j", 0.1642, 0.1681, 0.7329]], "relaxed_in": "r²SCAN", "starting_structure": "a guess, made by putting other elements into another crystal's structure, and relaxing or resizing it with learned potentials"}, "ground_state": {"method": "r²SCAN", "program": "dft", "energy_above_hull_meV_per_atom": 0, "magnetic_order": "ferromagnetic", "kind_of_order_is_decided_in_this_method": false}, "notes_on_the_results": {"notes": ["The anisotropy is not settled, since second variation couldn't be solved, and self-consistent runs alone aren't made for an order of so low a symmetry. The finest k-mesh has 96 points, with a smearing of 0.05 eV.", "The remaining notes are on the crystal's structure and ground state.", "The magnetic order is undecided, since the lowest states are too close to rank with confidence.", "The gap depends on the order: in r²SCAN and on the same k-points, another state, with opposed spins and no net moment, has a gap that is 0.07 eV wider.", "Without a U, the gap in r²SCAN of a compound with moments on an open d shell can be several times too narrow.", "The ground state leaves out spin–orbit coupling, which is strong on Rh, and can change or remove the moments, and with them the order and any gap."]}, "run_times": {"this_calculation": ["r²SCAN single point with force-theorem magnetic anisotropy, stopped by an error (13 atoms, 96 k-points, spin-polarised): 13 s on 16 vCPUs (Intel Xeon).", "r²SCAN single point (13 atoms, 96 k-points, spin-polarised): 49 s on 4 vCPUs (Intel Xeon).", "pymatgen, Ewald sums of magnetic dipoles: 1 s on 4 vCPUs (AMD EPYC).", "Together these used 6.8 vCPU-minutes."]}}